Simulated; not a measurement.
{"formula": "FrBaVSe4", "space_group": "P2_1/m", "property": "orbital make-up of the electronic states", "method": {"name": "r²SCAN+rVV10, with Löwdin's projections of the states", "program": "our DFT code", "known_error": "In our tests on 61 crystals, our DFT code and VASP agreed within 0.05 eV on a centre and 1 point on a share nine times in ten, but another choice of orbitals often changes a share by 10 to 60% of itself, and typically moves a centre by 0.1 eV, or by 0.3 for an early metal's d and 0.7 for a metal's p."}, "notes": ["Our DFT code projects the states on free atoms' orbitals, made orthogonal by Löwdin's method, and our own script averages over energy, so counts and shares are approximate.", "A shell's centre is the mean energy of the middle 80% of its filled states, over all its element's atoms, and its marks are the means around their 10% and 90% points. Its count includes its share of the bonds, so a formally empty shell has one too.", "Energies are from the valence-band top, and states are counted down to −17 eV. A shell may have gaps between its marks, so its centre is a mean and needn't be a level. Weight in a distant band can pull a mark far out, and the centre too.", "The shares of the highest filled and the lowest empty state are means over any states that are degenerate with them. Those within 0.3 eV can differ, since a flatter band nearby can outweigh that state.", "The rest of the states lies in shells that aren't named, such as most elements' outer s, or in no orbital, as between the atoms. Most metals' empty p shells aren't projected on, so their neighbours' counts and shares take in part of that weight.", "The empty d shell of Ba is projected on for the shares, and not for the counts.", "The d shell of Ba is wide enough to take in part of the neighbours' states, so its weight in the filled states can be too high.", "These states are calculated without spin–orbit coupling, which would split Ba 5p and Se 4p.", "The remaining notes are on the crystal's structure and ground state.", "Nearly all the compounds of Fr from which the hull is built are copies of like elements' compounds, so a missing competing phase is likelier than usual.", "The gap in r²SCAN+rVV10 is typically 20 to 30% too narrow, by our tests."], "values": {"filled_shells": {"Ba 5p": {"electrons_per_atom": 6.0, "centre_eV": -12.57, "lower_mark_eV": -13.2, "upper_mark_eV": -11.7}, "V 3d": {"electrons_per_atom": 3.8, "centre_eV": -2.27, "lower_mark_eV": null, "upper_mark_eV": -1.7}, "Se 4p": {"electrons_per_atom": 4.8, "centre_eV": -1.9, "lower_mark_eV": -3.0, "upper_mark_eV": -0.6}}, "shares_within_0.3_eV_of_the_valence_band_top_percent": {"Se 4p": 94, "Ba 5d": 3, "V 3d": 2, "the rest": 2}, "shares_within_0.3_eV_of_the_conduction_band_bottom_percent": {"V 3d": 69, "Se 4p": 23, "Ba 5d": 4, "the rest": 5}, "shares_of_the_highest_filled_state_percent": {"Se 4p": 95, "V 3d": 2, "Ba 5d": 1, "the rest": 2}, "shares_of_the_lowest_empty_state_percent": {"V 3d": 72, "Se 4p": 18, "Ba 5d": 5, "the rest": 5}}, "structure": {"cell": {"a": 6.752, "b": 7.139, "c": 10.327, "beta": 110.64}, "sites": [["Fr", "2e", 0.1589, 0.25, 0.4078], ["Ba", "2e", 0.2833, 0.25, 0.975], ["V", "2e", 0.6619, 0.25, 0.7961], ["Se", "2e", 0.8373, 0.25, 0.0319], ["Se", "2e", 0.8871, 0.25, 0.6791], ["Se", "4f", 0.4489, 0.5045, 0.7415]], "relaxed_in": "r²SCAN+rVV10", "starting_structure": "a guess, made by putting other elements into another crystal's structure, with its cell estimated from like compounds, by learned potentials and a fit to DFT's volumes"}, "ground_state": {"method": "r²SCAN+rVV10", "program": "our DFT code", "energy_above_hull_meV_per_atom": 0, "magnetic_order": "none"}, "notes_on_the_results": {"notes": ["Part of V 3d lies far down, among the s bands, which pull its lower mark down to −4.6 eV, so that isn't given as a value.", "The highest energy at which Ba 5p holds most of the states is −12.43 eV, with no empty range between that and the next filled states."]}, "run_times": {"this_property": ["Our DFT code, r²SCAN+rVV10 single point with density of states, 2 runs (14 atoms, 48 k-points, 432-point k-mesh for the density of states): 1.9 to 2.7 min each on 16 vCPUs (Intel Xeon).", "Of these, the runs added for the analysis of the shells (methods run: r²SCAN+rVV10) used 30 vCPU-minutes.", "Of these, the runs added for the analysis of the band edges (methods run: r²SCAN+rVV10) used 43 vCPU-minutes.", "A calculation may also rest on runs that weren't added for it."]}}